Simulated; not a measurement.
{"formula": "Pd6ZnAl", "space_group": "P4/mmm", "property": "Bader charges", "method": {"name": "r²SCAN, with Bader's analysis of the density", "program": "our DFT code", "known_error": "In our tests on over 100 crystals, our DFT code's and VASP's mean charges of an element differed by 0.01 e in the median, and by about 0.3 e at most, in perchlorates, where our DFT code's match a calculation with all the electrons."}, "notes": ["Sites are numbered by element in the order of the structure's list, and are given only where an element's atoms differ by 0.05 e or more.", "A Bader charge is not an oxidation state: in a salt it's usually smaller, and in an alloy it also counts how the atoms share the space.", "Our own script averages the atoms' charges, and gives any maximum of the density on a bond between two like atoms of a non-metal or metalloid to those atoms.", "Electrons between the atoms, as in an electride, count as an atom's unless the density has a maximum there."], "values": {"mean_charges_e": {"Pd": -0.4, "Zn": 0.56, "Al": 1.81}, "charges_of_unlike_sites_e": {"Pd1": -0.22, "Pd2": -0.54, "Pd3": -0.4}, "mean_basin_volumes_Å3": {"Pd": 16.3, "Zn": 11.3, "Al": 6.9}}, "structure": {"cell": {"a": 3.873, "c": 7.74}, "sites": [["Pd", "1a", 0, 0, 0], ["Pd", "1b", 0, 0, 0.5], ["Pd", "4i", 0, 0.5, 0.2525], ["Zn", "1c", 0.5, 0.5, 0], ["Al", "1d", 0.5, 0.5, 0.5]], "relaxed_in": "r²SCAN", "starting_structure": "a guess, made by putting other elements into a known structure and scaling its cell"}, "ground_state": {"method": "r²SCAN", "program": "our DFT code", "energy_above_hull_meV_per_atom": 58, "magnetic_order": "none"}, "run_times": {"this_property": ["Our DFT code, r²SCAN single point with Bader charges (8 atoms, 810 k-points): 19 s on 4 vCPUs (AMD EPYC)."]}}